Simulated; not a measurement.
{"series": "Vacancies, alone or with a guest, diffusing along the coincidence interface of B20 CoSi(001) with Ta-terminated WC-type TaN(0001)", "what_changes": "the moving element", "about": "These values are gathered from the members' own records, and the series may have further members that aren't given here. A pair of members is compared in the methods that have both. The methods disagree on it if two put it in opposite orders, each by more than any stated margin, and it's otherwise too close to tell if one is within that margin. Signs are counted likewise. A percentage is null where the mean size is within the margin. Agreement between methods doesn't show that they're right.", "quantities": [{"quantity": "migration barrier in the easiest direction, in eV", "methods_and_checks": ["r²SCAN forms and saddles in the DFT code, from a learned potential's search, with the other methods as single points on those structures, scaled to their own lattices. They're at 0 K, with one defect in a small periodic cell. Each migration barrier counts from the lowest state in its own cell, so an interface that binds the mover can have a higher one than the crystal and still carry more. A migration barrier leaves out the cost of forming the defect. Antisites weren't sought beside a guest, while one of the host's own defects stands for any small group that was found with that atom less or more. Guests weren't tried inside the liner or cap. This sort missed its lab check, of activation energies along wires' interfaces. Differences between liners or caps were off by 0.39 eV, or 128% of their measured size. Real liners and caps are often amorphous, and ours are crystals."], "members": [{"member": "the Si vacancy", "note": "For the Si vacancy, at the interface: in r²SCAN, the cell without the defect is magnetic, which may be an artefact. For the Si vacancy, at the interface: the final single point at its lowest form is magnetic, which lowers it by 0.44 eV in r²SCAN, and it wasn't relaxed in that state. For the Si vacancy, at the interface: the final single point at its highest point along [100] is magnetic, which lowers it by 0.54 eV in r²SCAN, and it wasn't relaxed in that state. r²SCAN gives CoSi moments here that are probably that functional's error, and which have moved its values at such interfaces by up to about 30%. So the other methods are the better guide.", "r²SCAN": 2.02, "PBEsol": 2.21, "RPBE": 1.92}, {"member": "the Co vacancy", "note": "For the Co vacancy, at the interface: in r²SCAN, the cell without the defect is magnetic, which may be an artefact. For the Co vacancy, at the interface: the final single point at its lowest form is magnetic, which lowers it by 0.27 eV in r²SCAN, and it wasn't relaxed in that state. For the Co vacancy, at the interface: the final single point at its highest point along [100] is magnetic, which lowers it by 0.47 eV in r²SCAN, and it wasn't relaxed in that state. r²SCAN gives CoSi moments here that are probably that functional's error, and which have moved its values at such interfaces by up to about 30%. So the other methods are the better guide.", "r²SCAN": 2.79, "PBEsol": 3.02, "RPBE": 2.61}], "agreement": {"margin": 0.05, "all methods": {"on_each_member's_sign": {"agree": 2, "disagree": 0}, "on_each_pair's_order": {"agree": 1, "disagree": 0}}, "PBEsol against r²SCAN": {"on_each_member's_sign": {"agree": 2, "disagree": 0}, "on_each_pair's_order": {"agree": 1, "disagree": 0}, "mean_difference": 0.21, "mean_absolute_difference_as_percent_of_the_mean_size": 8.7, "mean_absolute_difference_in_changes_between_members_as_percent_of_their_mean_size": 5.2}, "RPBE against r²SCAN": {"on_each_member's_sign": {"agree": 2, "disagree": 0}, "on_each_pair's_order": {"agree": 1, "disagree": 0}, "mean_difference": -0.14, "mean_absolute_difference_as_percent_of_the_mean_size": 5.8, "mean_absolute_difference_in_changes_between_members_as_percent_of_their_mean_size": 10.4}}}, {"quantity": "segregation energy of the lowest state, in eV (negative where it's bound)", "methods_and_checks": ["r²SCAN forms and saddles in the DFT code, from a learned potential's search, with the other methods as single points on those structures, scaled to their own lattices. They're at 0 K, with one defect in a small periodic cell. Each migration barrier counts from the lowest state in its own cell, so an interface that binds the mover can have a higher one than the crystal and still carry more. A migration barrier leaves out the cost of forming the defect. Antisites weren't sought beside a guest, while one of the host's own defects stands for any small group that was found with that atom less or more. Guests weren't tried inside the liner or cap. This sort missed its lab check, of activation energies along wires' interfaces. Differences between liners or caps were off by 0.39 eV, or 128% of their measured size. Real liners and caps are often amorphous, and ours are crystals. "], "members": [{"member": "the Si vacancy", "note": "For the Si vacancy, at the interface: in r²SCAN, the cell without the defect is magnetic, which may be an artefact. For the Si vacancy, at the interface: the final single point at its lowest form is magnetic, which lowers it by 0.44 eV in r²SCAN, and it wasn't relaxed in that state. For the Si vacancy, at the interface: the final single point at its highest point along [100] is magnetic, which lowers it by 0.54 eV in r²SCAN, and it wasn't relaxed in that state. For the Si vacancy, in the perfect crystal: the final single point at its lowest form is magnetic, which lowers it by 0.19 eV in r²SCAN, and it wasn't relaxed in that state. For the Si vacancy, in the perfect crystal: the final single point at its highest point in any direction is magnetic, which lowers it by 0.16 eV in r²SCAN, and it wasn't relaxed in that state. r²SCAN gives CoSi moments here that are probably that functional's error, and which have moved its values at such interfaces by up to about 30%. So the other methods are the better guide.", "r²SCAN": -1.53, "PBEsol": -1.69, "RPBE": -1.42}, {"member": "the Co vacancy", "note": "For the Co vacancy, at the interface: in r²SCAN, the cell without the defect is magnetic, which may be an artefact. For the Co vacancy, at the interface: the final single point at its lowest form is magnetic, which lowers it by 0.27 eV in r²SCAN, and it wasn't relaxed in that state. For the Co vacancy, at the interface: the final single point at its highest point along [100] is magnetic, which lowers it by 0.47 eV in r²SCAN, and it wasn't relaxed in that state. For the Co vacancy, in the perfect crystal: the final single point at its highest point in any direction may be in another electronic state than the one that was relaxed, or differ by its mesh. Its largest force is 0.56 eV/Å. r²SCAN gives CoSi moments here that are probably that functional's error, and which have moved its values at such interfaces by up to about 30%. So the other methods are the better guide.", "r²SCAN": -0.38, "PBEsol": -0.45, "RPBE": -0.34}], "agreement": {"margin": 0.05, "all methods": {"on_each_member's_sign": {"agree": 2, "disagree": 0}, "on_each_pair's_order": {"agree": 1, "disagree": 0}}, "PBEsol against r²SCAN": {"on_each_member's_sign": {"agree": 2, "disagree": 0}, "on_each_pair's_order": {"agree": 1, "disagree": 0}, "mean_difference": -0.115, "mean_absolute_difference_as_percent_of_the_mean_size": 12.0, "mean_absolute_difference_in_changes_between_members_as_percent_of_their_mean_size": 7.8}, "RPBE against r²SCAN": {"on_each_member's_sign": {"agree": 2, "disagree": 0}, "on_each_pair's_order": {"agree": 1, "disagree": 0}, "mean_difference": 0.075, "mean_absolute_difference_as_percent_of_the_mean_size": 7.9, "mean_absolute_difference_in_changes_between_members_as_percent_of_their_mean_size": 6.1}}}, {"quantity": "migration barrier in the easiest direction less the perfect crystal's, in eV", "methods_and_checks": ["r²SCAN forms and saddles in the DFT code, from a learned potential's search, with the other methods as single points on those structures, scaled to their own lattices. They're at 0 K, with one defect in a small periodic cell. Each migration barrier counts from the lowest state in its own cell, so an interface that binds the mover can have a higher one than the crystal and still carry more. A migration barrier leaves out the cost of forming the defect. Antisites weren't sought beside a guest, while one of the host's own defects stands for any small group that was found with that atom less or more. Guests weren't tried inside the liner or cap. This sort missed its lab check, of activation energies along wires' interfaces. Differences between liners or caps were off by 0.39 eV, or 128% of their measured size. Real liners and caps are often amorphous, and ours are crystals."], "members": [{"member": "the Si vacancy", "note": "For the Si vacancy, at the interface: in r²SCAN, the cell without the defect is magnetic, which may be an artefact. For the Si vacancy, at the interface: the final single point at its lowest form is magnetic, which lowers it by 0.44 eV in r²SCAN, and it wasn't relaxed in that state. For the Si vacancy, at the interface: the final single point at its highest point along [100] is magnetic, which lowers it by 0.54 eV in r²SCAN, and it wasn't relaxed in that state. For the Si vacancy, in the perfect crystal: the final single point at its lowest form is magnetic, which lowers it by 0.19 eV in r²SCAN, and it wasn't relaxed in that state. For the Si vacancy, in the perfect crystal: the final single point at its highest point in any direction is magnetic, which lowers it by 0.16 eV in r²SCAN, and it wasn't relaxed in that state. r²SCAN gives CoSi moments here that are probably that functional's error, and which have moved its values at such interfaces by up to about 30%. So the other methods are the better guide.", "r²SCAN": 0.95, "PBEsol": 1.18, "RPBE": 1.0}, {"member": "the Co vacancy", "note": "For the Co vacancy, at the interface: in r²SCAN, the cell without the defect is magnetic, which may be an artefact. For the Co vacancy, at the interface: the final single point at its lowest form is magnetic, which lowers it by 0.27 eV in r²SCAN, and it wasn't relaxed in that state. For the Co vacancy, at the interface: the final single point at its highest point along [100] is magnetic, which lowers it by 0.47 eV in r²SCAN, and it wasn't relaxed in that state. For the Co vacancy, in the perfect crystal: the final single point at its highest point in any direction may be in another electronic state than the one that was relaxed, or differ by its mesh. Its largest force is 0.56 eV/Å. r²SCAN gives CoSi moments here that are probably that functional's error, and which have moved its values at such interfaces by up to about 30%. So the other methods are the better guide.", "r²SCAN": -0.6, "PBEsol": -0.28, "RPBE": -0.4}], "agreement": {"margin": 0.05, "all methods": {"on_each_member's_sign": {"agree": 2, "disagree": 0}, "on_each_pair's_order": {"agree": 1, "disagree": 0}}, "PBEsol against r²SCAN": {"on_each_member's_sign": {"agree": 2, "disagree": 0}, "on_each_pair's_order": {"agree": 1, "disagree": 0}, "mean_difference": 0.275, "mean_absolute_difference_as_percent_of_the_mean_size": 35.5, "mean_absolute_difference_in_changes_between_members_as_percent_of_their_mean_size": 5.8}, "RPBE against r²SCAN": {"on_each_member's_sign": {"agree": 2, "disagree": 0}, "on_each_pair's_order": {"agree": 1, "disagree": 0}, "mean_difference": 0.125, "mean_absolute_difference_as_percent_of_the_mean_size": 16.1, "mean_absolute_difference_in_changes_between_members_as_percent_of_their_mean_size": 9.7}}}, {"quantity": "activation energy of that mover's dilute flux in the easiest direction less the perfect crystal's, in eV (with the segregation energy counted)", "methods_and_checks": ["r²SCAN forms and saddles in the DFT code, from a learned potential's search, with the other methods as single points on those structures, scaled to their own lattices. They're at 0 K, with one defect in a small periodic cell. Each migration barrier counts from the lowest state in its own cell, so an interface that binds the mover can have a higher one than the crystal and still carry more. A migration barrier leaves out the cost of forming the defect. Antisites weren't sought beside a guest, while one of the host's own defects stands for any small group that was found with that atom less or more. Guests weren't tried inside the liner or cap. This sort missed its lab check, of activation energies along wires' interfaces. Differences between liners or caps were off by 0.39 eV, or 128% of their measured size. Real liners and caps are often amorphous, and ours are crystals. "], "members": [{"member": "the Si vacancy", "note": "For the Si vacancy, at the interface: in r²SCAN, the cell without the defect is magnetic, which may be an artefact. For the Si vacancy, at the interface: the final single point at its lowest form is magnetic, which lowers it by 0.44 eV in r²SCAN, and it wasn't relaxed in that state. For the Si vacancy, at the interface: the final single point at its highest point along [100] is magnetic, which lowers it by 0.54 eV in r²SCAN, and it wasn't relaxed in that state. For the Si vacancy, in the perfect crystal: the final single point at its lowest form is magnetic, which lowers it by 0.19 eV in r²SCAN, and it wasn't relaxed in that state. For the Si vacancy, in the perfect crystal: the final single point at its highest point in any direction is magnetic, which lowers it by 0.16 eV in r²SCAN, and it wasn't relaxed in that state. r²SCAN gives CoSi moments here that are probably that functional's error, and which have moved its values at such interfaces by up to about 30%. So the other methods are the better guide.", "r²SCAN": -0.58, "PBEsol": -0.51, "RPBE": -0.42}, {"member": "the Co vacancy", "note": "For the Co vacancy, at the interface: in r²SCAN, the cell without the defect is magnetic, which may be an artefact. For the Co vacancy, at the interface: the final single point at its lowest form is magnetic, which lowers it by 0.27 eV in r²SCAN, and it wasn't relaxed in that state. For the Co vacancy, at the interface: the final single point at its highest point along [100] is magnetic, which lowers it by 0.47 eV in r²SCAN, and it wasn't relaxed in that state. For the Co vacancy, in the perfect crystal: the final single point at its highest point in any direction may be in another electronic state than the one that was relaxed, or differ by its mesh. Its largest force is 0.56 eV/Å. r²SCAN gives CoSi moments here that are probably that functional's error, and which have moved its values at such interfaces by up to about 30%. So the other methods are the better guide.", "r²SCAN": -0.98, "PBEsol": -0.73, "RPBE": -0.75}], "agreement": {"margin": 0.05, "all methods": {"on_each_member's_sign": {"agree": 2, "disagree": 0}, "on_each_pair's_order": {"agree": 1, "disagree": 0}}, "PBEsol against r²SCAN": {"on_each_member's_sign": {"agree": 2, "disagree": 0}, "on_each_pair's_order": {"agree": 1, "disagree": 0}, "mean_difference": 0.16, "mean_absolute_difference_as_percent_of_the_mean_size": 20.5, "mean_absolute_difference_in_changes_between_members_as_percent_of_their_mean_size": 45.0}, "RPBE against r²SCAN": {"on_each_member's_sign": {"agree": 2, "disagree": 0}, "on_each_pair's_order": {"agree": 1, "disagree": 0}, "mean_difference": 0.195, "mean_absolute_difference_as_percent_of_the_mean_size": 25.0, "mean_absolute_difference_in_changes_between_members_as_percent_of_their_mean_size": 17.5}}}]}